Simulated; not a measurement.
{"series": "Selective deposition: MoCl₅ [molybdenum pentachloride] on a layer of Si(nBu)(OH)₃ [butyltrihydroxysilane] on each surface", "what_changes": "the surface", "about": "These values are gathered from the members' own records, and the series may have further members that aren't given here. A pair of members is compared in the methods that have both. The methods disagree on it if two put it in opposite orders, each by more than any stated margin, and it's otherwise too close to tell if one is within that margin. Signs are counted likewise. A percentage is null where the mean size is within the margin. Agreement between methods doesn't show that they're right.", "quantities": [{"quantity": "the whole precursor's adsorption energy on the full layer, in eV", "methods_and_checks": ["Plane-wave PAW DFT on slabs in the DFT code. Learned potentials proposed the structures, r²SCAN+rVV10 converged them, and any other method is a single point on those. Energies have no zero-point terms. Each member has the fastest of its searched reactions, by transition-state theory at 250 °C and 10 Pa, so the sort can change along the series. A product can fall back until its by-product leaves, or until a further step uses it up, which is assumed to take a second. An H atom that splits off an arriving molecule on a metal is assumed not to return. The layer is one packing in a small periodic cell, on an ideal slab, and a missing molecule repeats in every cell. A real layer has a range of gaps, and boundaries and dirt, and can spread aside to make room. A co-reactant can also change it, as by hydrolysing a silane's remaining ligands. So these numbers don't say whether a real film grows. No barrier in a layer has been checked against a measurement. Forty cases on layers were searched again, from another seed and with twice the effort. In r²SCAN+rVV10, 76 bound states moved by 0.06 eV on average (5% of the binding), and three were lower by 0.2 to 0.9 eV. 126 reactions' tops moved by 0.15 eV (13% of their mean distance from the gas's level): 12 were lower by 0.2 to 1.3 eV, and 14 higher by 0.2 to 1.0. So the fastest rate at 250 °C moved over a hundredfold on 17 of 75 faces. Both searches share their potentials and their rules for sites, and can miss the same path. These are calculated steps on ideal slabs, and no forecast of whether or where a film grows, even where the methods agree. A rule that we built on such steps called 22 of 50 published cases of selective deposition rightly (44%), where always saying “no selectivity” gets 25."], "members": [{"member": "amorphous SiO₂ with 4.1 OH per nm²", "r²SCAN+rVV10": -1.09, "rev-vdW-DF2": -0.92, "optB88-vdW": -1.23, "HSE06-D3(BJ)": -1.14}, {"member": "bare Mo(110)", "note": "It's held by a transfer of charge, with no bond, and so this depends on its coverage.", "r²SCAN+rVV10": -1.73, "rev-vdW-DF2": -1.39, "optB88-vdW": -1.65}, {"member": "bare W(110)", "note": "It's held by a transfer of charge, with no bond, and so this depends on its coverage.", "r²SCAN+rVV10": -1.87, "rev-vdW-DF2": -1.58, "optB88-vdW": -1.82}]}, {"quantity": "the energy of the fastest reaction's top on the full layer, from the reactants, in eV", "methods_and_checks": ["Plane-wave PAW DFT on slabs in the DFT code. Learned potentials proposed the structures, r²SCAN+rVV10 converged them, and any other method is a single point on those. Energies have no zero-point terms. Each member has the fastest of its searched reactions, by transition-state theory at 250 °C and 10 Pa, so the sort can change along the series. A product can fall back until its by-product leaves, or until a further step uses it up, which is assumed to take a second. An H atom that splits off an arriving molecule on a metal is assumed not to return. The layer is one packing in a small periodic cell, on an ideal slab, and a missing molecule repeats in every cell. A real layer has a range of gaps, and boundaries and dirt, and can spread aside to make room. A co-reactant can also change it, as by hydrolysing a silane's remaining ligands. So these numbers don't say whether a real film grows. No barrier in a layer has been checked against a measurement. Forty cases on layers were searched again, from another seed and with twice the effort. In r²SCAN+rVV10, 76 bound states moved by 0.06 eV on average (5% of the binding), and three were lower by 0.2 to 0.9 eV. 126 reactions' tops moved by 0.15 eV (13% of their mean distance from the gas's level): 12 were lower by 0.2 to 1.3 eV, and 14 higher by 0.2 to 1.0. So the fastest rate at 250 °C moved over a hundredfold on 17 of 75 faces. Both searches share their potentials and their rules for sites, and can miss the same path. These are calculated steps on ideal slabs, and no forecast of whether or where a film grows, even where the methods agree. A rule that we built on such steps called 22 of 50 published cases of selective deposition rightly (44%), where always saying “no selectivity” gets 25."], "members": [{"member": "amorphous SiO₂ with 4.1 OH per nm²", "note": "[C₄H₁₀O₂Si]H* + MoCl₅ → [C₄H₁₀O₂Si]MoCl₄* + HCl, where the inhibitor's group is in square brackets.", "r²SCAN+rVV10": -0.11, "rev-vdW-DF2": 0.04, "optB88-vdW": -0.28, "HSE06-D3(BJ)": -0.07}, {"member": "bare Mo(110)", "note": "[C₄H₁₁O₃Si]H* + MoCl₅ → [C₄H₁₁O₃Si]MoCl₄* + HCl, where the inhibitor's group is in square brackets. Its product has a MoSiC₄H₁₁O₃Cl₄ with no bond to the face or the layer. Whether that would stay wasn't calculated.", "rev-vdW-DF2": 0.3, "optB88-vdW": -0.09}, {"member": "bare W(110)", "note": "[C₄H₁₀O₃Si]H* + MoCl₅ → [C₄H₁₀O₃Si]MoCl₄* + HCl, where the inhibitor's group is in square brackets. Its top is a constrained structure, and no saddle.", "rev-vdW-DF2": 0.99, "optB88-vdW": 0.69}]}, {"quantity": "the whole precursor's adsorption energy on the layer with one molecule missing, in eV", "methods_and_checks": ["Plane-wave PAW DFT on slabs in the DFT code. Learned potentials proposed the structures, r²SCAN+rVV10 converged them, and any other method is a single point on those. Energies have no zero-point terms. Each member has the fastest of its searched reactions, by transition-state theory at 250 °C and 10 Pa, so the sort can change along the series. A product can fall back until its by-product leaves, or until a further step uses it up, which is assumed to take a second. An H atom that splits off an arriving molecule on a metal is assumed not to return. The layer is one packing in a small periodic cell, on an ideal slab, and a missing molecule repeats in every cell. A real layer has a range of gaps, and boundaries and dirt, and can spread aside to make room. A co-reactant can also change it, as by hydrolysing a silane's remaining ligands. So these numbers don't say whether a real film grows. No barrier in a layer has been checked against a measurement. Forty cases on layers were searched again, from another seed and with twice the effort. In r²SCAN+rVV10, 76 bound states moved by 0.06 eV on average (5% of the binding), and three were lower by 0.2 to 0.9 eV. 126 reactions' tops moved by 0.15 eV (13% of their mean distance from the gas's level): 12 were lower by 0.2 to 1.3 eV, and 14 higher by 0.2 to 1.0. So the fastest rate at 250 °C moved over a hundredfold on 17 of 75 faces. Both searches share their potentials and their rules for sites, and can miss the same path. These are calculated steps on ideal slabs, and no forecast of whether or where a film grows, even where the methods agree. A rule that we built on such steps called 22 of 50 published cases of selective deposition rightly (44%), where always saying “no selectivity” gets 25."], "members": [{"member": "amorphous SiO₂ with 4.1 OH per nm²", "r²SCAN+rVV10": -1.4, "rev-vdW-DF2": -1.21, "optB88-vdW": -1.54, "HSE06-D3(BJ)": -1.45}, {"member": "bare Mo(110)", "note": "It's held by a transfer of charge, with no bond, and so this depends on its coverage.", "r²SCAN+rVV10": -2.05, "rev-vdW-DF2": -1.48, "optB88-vdW": -1.74}, {"member": "bare W(110)", "note": "It's held by a transfer of charge, with no bond, and so this depends on its coverage.", "r²SCAN+rVV10": -2.73, "rev-vdW-DF2": -2.09, "optB88-vdW": -2.48}]}, {"quantity": "the energy of the fastest reaction's top on the layer with one molecule missing, from the reactants, in eV", "methods_and_checks": ["Plane-wave PAW DFT on slabs in the DFT code. Learned potentials proposed the structures, r²SCAN+rVV10 converged them, and any other method is a single point on those. Energies have no zero-point terms. Each member has the fastest of its searched reactions, by transition-state theory at 250 °C and 10 Pa, so the sort can change along the series. A product can fall back until its by-product leaves, or until a further step uses it up, which is assumed to take a second. An H atom that splits off an arriving molecule on a metal is assumed not to return. The layer is one packing in a small periodic cell, on an ideal slab, and a missing molecule repeats in every cell. A real layer has a range of gaps, and boundaries and dirt, and can spread aside to make room. A co-reactant can also change it, as by hydrolysing a silane's remaining ligands. So these numbers don't say whether a real film grows. No barrier in a layer has been checked against a measurement. Forty cases on layers were searched again, from another seed and with twice the effort. In r²SCAN+rVV10, 76 bound states moved by 0.06 eV on average (5% of the binding), and three were lower by 0.2 to 0.9 eV. 126 reactions' tops moved by 0.15 eV (13% of their mean distance from the gas's level): 12 were lower by 0.2 to 1.3 eV, and 14 higher by 0.2 to 1.0. So the fastest rate at 250 °C moved over a hundredfold on 17 of 75 faces. Both searches share their potentials and their rules for sites, and can miss the same path. These are calculated steps on ideal slabs, and no forecast of whether or where a film grows, even where the methods agree. A rule that we built on such steps called 22 of 50 published cases of selective deposition rightly (44%), where always saying “no selectivity” gets 25."], "members": [{"member": "amorphous SiO₂ with 4.1 OH per nm²", "note": "[C₄H₁₀O₂Si]H* + MoCl₅ → [C₄H₁₀O₂Si]MoCl₄* + HCl, where the inhibitor's group is in square brackets.", "r²SCAN+rVV10": -0.24, "rev-vdW-DF2": -0.1, "optB88-vdW": -0.4, "HSE06-D3(BJ)": -0.27}, {"member": "bare Mo(110)", "note": "MoCl₅ → MoCl₄* + Cl*. Its top is a constrained structure, and no saddle. Somewhere on its path other bonds changed too, or an inhibitor was pushed up.", "r²SCAN+rVV10": -0.87, "rev-vdW-DF2": -0.01, "optB88-vdW": -0.21}, {"member": "bare W(110)", "note": "[C₄H₁₀O₃Si]H* + MoCl₅ → [C₄H₁₀O₃Si]MoCl₄* + HCl, where the inhibitor's group is in square brackets. Somewhere on its path other bonds changed too, or an inhibitor was pushed up.", "r²SCAN+rVV10": -1.65, "rev-vdW-DF2": -0.79, "optB88-vdW": -1.17}]}]}